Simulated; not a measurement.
{"series": "Covers on the 1.12 nm (101) film of CuAl2 (θ phase) with both faces ending in Al that, as cut, lies 0.34 Å above the next layer, of Cu", "what_changes": "the element on its upper face, at 4.3 atoms per nm²", "about": "These values are gathered from the members' own records, and the series may have further members that aren't given here. A pair of members is compared in the methods that have both. The methods disagree on it if two put it in opposite orders, each by more than any stated margin, and it's otherwise too close to tell if one is within that margin. Signs are counted likewise. A percentage is null where the mean size is within the margin. Agreement between methods doesn't show that they're right.", "quantities": [{"quantity": "the change in the ballistic conductance along [1-1-1], in % of the bare film's", "methods_and_checks": ["Plane-wave DFT in VASP, for perfect, free-standing cuts through the crystal, relaxed in r²SCAN, and scaled to each other method's lattice. The cover has one atom in each repeat of the bare film, or 4.3 per nm². It's perfectly ordered, so it changes the bands but scatters nothing. Its atoms lie 4.9 Å apart, in rows that are 4.7 Å apart and run at 0° to [1-1-1] and 52° to [010]. Sizes are nominal. The ballistic conductance counts the open channels at 300 K, and isn't a resistivity. It hasn't been checked against measurements."], "members": [{"member": "Cl", "note": "Of the bare film. An atom moved by 0.6 Å from the ideal cut, so this has partly rebuilt itself, and may no longer have the named faces or the crystal's packing.", "r²SCAN": -20.0, "PBEsol": -19.0, "RPBE": -18.0}, {"member": "F", "note": "Of the bare film. An atom moved by 0.6 Å from the ideal cut, so this has partly rebuilt itself, and may no longer have the named faces or the crystal's packing.", "r²SCAN": -16.0, "PBEsol": -16.0, "RPBE": -17.0}, {"member": "H", "note": "Of the bare film. An atom moved by 0.6 Å from the ideal cut, so this has partly rebuilt itself, and may no longer have the named faces or the crystal's packing.", "r²SCAN": -12.0, "PBEsol": -9.0, "RPBE": -9.0}, {"member": "N", "note": "An atom moved by 0.6 Å from the bare film, so this has partly rebuilt itself, and may no longer have the named faces or the crystal's packing. Of the bare film. An atom moved by 0.6 Å from the ideal cut, so this has partly rebuilt itself, and may no longer have the named faces or the crystal's packing.", "r²SCAN": -22.0, "PBEsol": -21.0, "RPBE": -20.0}, {"member": "O", "note": "Of the bare film. An atom moved by 0.6 Å from the ideal cut, so this has partly rebuilt itself, and may no longer have the named faces or the crystal's packing.", "r²SCAN": -15.0, "PBEsol": -16.0, "RPBE": -16.0}], "agreement": {"margin": 3.0, "all methods": {"on_each_member's_sign": {"agree": 5, "disagree": 0}, "on_each_pair's_order": {"agree": 4, "disagree": 0, "too_close_to_tell": 6}}, "PBEsol against r²SCAN": {"on_each_member's_sign": {"agree": 5, "disagree": 0}, "on_each_pair's_order": {"agree": 5, "disagree": 0, "too_close_to_tell": 5}, "mean_difference": 0.8, "mean_absolute_difference_as_percent_of_the_mean_size": 7.1, "mean_absolute_difference_in_changes_between_members_as_percent_of_their_mean_size": 36.0}, "RPBE against r²SCAN": {"on_each_member's_sign": {"agree": 5, "disagree": 0}, "on_each_pair's_order": {"agree": 4, "disagree": 0, "too_close_to_tell": 6}, "mean_difference": 1.0, "mean_absolute_difference_as_percent_of_the_mean_size": 10.6, "mean_absolute_difference_in_changes_between_members_as_percent_of_their_mean_size": 44.0}}}, {"quantity": "the change in the ballistic conductance along [010], in % of the bare film's", "methods_and_checks": ["Plane-wave DFT in VASP, for perfect, free-standing cuts through the crystal, relaxed in r²SCAN, and scaled to each other method's lattice. The cover has one atom in each repeat of the bare film, or 4.3 per nm². It's perfectly ordered, so it changes the bands but scatters nothing. Its atoms lie 4.9 Å apart, in rows that are 4.7 Å apart and run at 0° to [1-1-1] and 52° to [010]. Sizes are nominal. The ballistic conductance counts the open channels at 300 K, and isn't a resistivity. It hasn't been checked against measurements."], "members": [{"member": "Cl", "note": "Of the bare film. An atom moved by 0.6 Å from the ideal cut, so this has partly rebuilt itself, and may no longer have the named faces or the crystal's packing.", "r²SCAN": -22.0, "PBEsol": -22.0, "RPBE": -21.0}, {"member": "F", "note": "Of the bare film. An atom moved by 0.6 Å from the ideal cut, so this has partly rebuilt itself, and may no longer have the named faces or the crystal's packing.", "r²SCAN": -20.0, "PBEsol": -18.0, "RPBE": -19.0}, {"member": "H", "note": "Of the bare film. An atom moved by 0.6 Å from the ideal cut, so this has partly rebuilt itself, and may no longer have the named faces or the crystal's packing.", "r²SCAN": -17.0, "PBEsol": -15.0, "RPBE": -14.0}, {"member": "N", "note": "An atom moved by 0.6 Å from the bare film, so this has partly rebuilt itself, and may no longer have the named faces or the crystal's packing. Of the bare film. An atom moved by 0.6 Å from the ideal cut, so this has partly rebuilt itself, and may no longer have the named faces or the crystal's packing.", "r²SCAN": -26.0, "PBEsol": -25.0, "RPBE": -24.0}, {"member": "O", "note": "Of the bare film. An atom moved by 0.6 Å from the ideal cut, so this has partly rebuilt itself, and may no longer have the named faces or the crystal's packing.", "r²SCAN": -14.0, "PBEsol": -14.0, "RPBE": -15.0}], "agreement": {"margin": 3.0, "all methods": {"on_each_member's_sign": {"agree": 5, "disagree": 0}, "on_each_pair's_order": {"agree": 6, "disagree": 0, "too_close_to_tell": 4}}, "PBEsol against r²SCAN": {"on_each_member's_sign": {"agree": 5, "disagree": 0}, "on_each_pair's_order": {"agree": 6, "disagree": 0, "too_close_to_tell": 4}, "mean_difference": 1.0, "mean_absolute_difference_as_percent_of_the_mean_size": 5.1, "mean_absolute_difference_in_changes_between_members_as_percent_of_their_mean_size": 20.7}, "RPBE against r²SCAN": {"on_each_member's_sign": {"agree": 5, "disagree": 0}, "on_each_pair's_order": {"agree": 6, "disagree": 0, "too_close_to_tell": 4}, "mean_difference": 1.2, "mean_absolute_difference_as_percent_of_the_mean_size": 8.1, "mean_absolute_difference_in_changes_between_members_as_percent_of_their_mean_size": 31.0}}}]}